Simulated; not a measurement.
{"series": "Thermal ALD from RhCp(CO)2 and O2", "what_changes": "the film or its face", "about": "These values are gathered from the members' own records, and the series may have further members that aren't given here. A pair of members is compared in the methods that have both. The methods disagree on it if two put it in opposite orders, each by more than any stated margin, and it's otherwise too close to tell if one is within that margin. Signs are counted likewise. A percentage is null where the mean size is within the margin. Agreement between methods doesn't show that they're right.", "quantities": [{"quantity": "the lowest temperature at which the film grows, limited or not, in K", "methods_and_checks": ["Our own mean-field simulations of thermal ALD on one face of the film, every 25 °C from 50 to 650 °C, with rate constants from plane-wave DFT: rev-vdW-DF2's structures and vibrations, and each functional's single points. Doses are 10 Pa of the precursor for 2 s and 100 Pa of each co-reactant for 10 s. optB88-vdW is close kin to rev-vdW-DF2, and RPBE has no dispersion, which can give a molecule a false barrier to landing. The model has only the film's own surface and buries free carbon only where a quantity says so, so it can miss the decomposition that ends a real window. It assumes that by-products never return, so that an uphill cycle can run, that a dose of Si or B limits itself, and that just one layer of a compound film can react in a cycle, and mixes freely. It also assumes that H and a co-reactant's own species don't crowd the precursor's, though in DFT's layers they do. Many windows rest on that, so a note gives rev-vdW-DF2's value with shared crowding where it differs. Each cycle has its own list of steps, whose choice can change a carbon-bearing precursor's growth hundreds of times, and decide whether there is any. A full layer can jam, since a step's products need their whole size in it, which can give a false lack of growth. Growth can be very sensitive to those sizes: making one residue 7% smaller cut one cycle's a hundredfold, and giving fragments that differ only in H their own sizes, in place of one, moved some onsets by over 200 K, in several functionals alike. Growth counts as the film's where it's near its composition, the precursor doesn't go on depositing with its residues, and no one foreign solid stays favoured, with over one atom a nm² of its foreign elements on the face, through all the doses (in unlimited growth, the precursor's) of the last cycle, or of most of the last ones where they swing. One usually is after some dose, so a real film may be impure. Growth doesn't count as self-limited where a longer dose of the precursor, or of a co-reactant with Al or Zn, was found to raise the deposit steeply, to several layers. All four functionals put every checked deposition from a halide, a carbonyl or RuO4 too far uphill, by about half of its enthalpy's mean size, so a lack of growth, or etching, may be false even where they agree. This model missed our pass mark against published processes (70% of each outcome right, and temperatures within 50 K, better than guessing their median and 75% in order). So did an earlier version, whose cases guided its changes. It ran at its own doses, on flat faces, and is fitted to no case, but wasn't built blind to any. Growth counted, self-limited or not, at any temperature that the paper tried, unless one foreign solid stayed favoured. The figures are rev-vdW-DF2's. Its new cases are too few for a pass. Of 6 processes that grew the metal, it grew it in 3, but all of those are just old cases with one more dose. In 6 that grew an oxide or a nitride, it grew no metal, but nothing else either. For 7 precursors, its temperatures of decomposition were a mean 219 K from the published ones (42% of the absolute temperature; +162 K with its sign), or 120 K (23%; +40 K) if their carbon can become graphite, against 85 K for guessing their median. Many of the published ones are only upper bounds, and one is disputed. On the old cases, which are no test of the changes, it grew the metal in 19 of the 24 that did (RPBE in 4, and rev-vdW-DF2 in 2 if every adsorbate crowds every other), and wrongly in 3 of the 11 that didn't. It was off by 78 K (16%; +58 K) in 18 lowest reported temperatures of growth, against 47 K for guessing, and by 267 K (50%; +255 K) in 8 of decomposition, or 126 K (24%; +37 K) with graphite, against 86 K. Temperatures outside 50 to 650 °C count as those ends, and without graphite 9 of the 15 precursors didn't decompose below 650 °C. Most of the processes that grew the metal burn the ligands of Ru, Rh or Ir, and none confirms the model's growth from a chloride, or of a silicide or an aluminide. The model also missed our pass mark on published processes for Co, Cu, Ni, Pt, W and four nitrides, with no silicide or aluminide among them. They were listed beforehand, but the model was then changed after runs on closely related cycles, and a few weren't calculated. In rev-vdW-DF2 it grew the metal in 13 of 15 that did (7 if every adsorbate crowds every other, and 4 in RPBE), though two of those were only a Cu precursor's own decomposition. The count stayed at 13 until more of nitrogen's steps were added, which made it 14, but that came after these results had been seen, so the gain is no test. It grew the metal in just 2 of 12 more that had been set aside as poorer tests. It grew a conducting nitride in 2 of 10 that did, and only from 450 °C. Of 28 that gave an oxide, another nitride or nothing, it wrongly grew the conductor in 11 (4 with that crowding), and nothing in 14. With O₂ or O₃ as the only co-reactant, all 12 processes of Co, Cu, Ni and W really gave oxides, but it gave the metal in 7. It was off by a mean 122 K (23% of the absolute temperature; +89 K with its sign) in 11 lowest reported temperatures of growth, most of all on the nitrides, against 79 K for guessing their median. In 11 temperatures of decomposition, many only bounds and none on Cu or Ni, it was off by 264 K (51%; +264 K), or 135 K (26%; +84 K) with graphite, against 66 K. Those figures count as 650 °C the 2 that didn't grow below that, and the 7 that didn't decompose (1 with graphite)."], "members": [{"member": "Rh(100)", "note": "With shared crowding, 623 K. At 300 °C rev-vdW-DF2 favours solid C after RhCp(CO)2, by 0.84 eV an atom; and RhO2 after O2, by 0.44 eV an atom. The model keeps such atoms on top, for another dose to remove, so a real film may be less pure, or that solid. As the precursor lands, a ligand already lets go of much of its hold on the metal, so its binding includes that, and its first barriers aren't those of the whole molecule. Whether a search finds such a form is partly chance, and can make similar precursors' binding differ by over 2 eV. The precursor's carbon has no sink in the model's main runs, so any that stays shuts the face, and limits the growth by assumption. A lack of deposition by the precursor alone, or a window's upper end, is therefore no sign that it's stable. In the other limit, if its carbon can also become graphite with no barrier, which may be too easy, the precursor alone first goes on depositing at 250 °C in rev-vdW-DF2. Only bare C atoms and chains become graphite, so any other fragments can jam the face, and delay that by over 100 K. RhO2 leaves as fast as its vapour pressure in the model allows at 350 to 425 °C in RPBE. That rate is an upper bound, and the pressure can be several powers of ten off, so any etching, onset or end of growth there is unsure. At 150 °C in r²SCAN+rVV10 the cycles don't settle, but swing, and their mean is given. Such swings need the model's uniform layer, and may not be real. Near or below the simulated amounts of O*, DFT's layers rebuild the face or react, so their saturation is unsure, and a real face may go on reacting.", "rev-vdW-DF2": 448.0, "r²SCAN+rVV10": 448.0, "optB88-vdW": 448.0, "RPBE": 448.0}, {"member": "Rh(111)", "note": "With shared crowding, 673 K. The cycles already deposit from 398 K in rev-vdW-DF2 (solid C), 423 K in r²SCAN+rVV10 (solid C) and 373 K in optB88-vdW (solid C), and only the favouring of that solid keeps this from counting. How much of it would form wasn't calculated. At 275 °C rev-vdW-DF2 favours solid C after RhCp(CO)2, by 0.89 eV an atom; and RhO2 after O2, by 0.39 eV an atom. The model keeps such atoms on top, for another dose to remove, so a real film may be less pure, or that solid. The precursor's carbon has no sink in the model's main runs, so any that stays shuts the face, and limits the growth by assumption. A lack of deposition by the precursor alone, or a window's upper end, is therefore no sign that it's stable. In the other limit, if its carbon can also become graphite with no barrier, which may be too easy, the precursor alone first goes on depositing at 400 °C in rev-vdW-DF2. Only bare C atoms and chains become graphite, so any other fragments can jam the face, and delay that by over 100 K. RhO2 leaves as fast as its vapour pressure in the model allows at 350 to 400 °C in RPBE. That rate is an upper bound, and the pressure can be several powers of ten off, so any etching, onset or end of growth there is unsure.", "rev-vdW-DF2": 423.0, "r²SCAN+rVV10": 498.0, "optB88-vdW": 398.0, "RPBE": 498.0}, {"member": "Rh(211)", "note": "With shared crowding, 623 K. The cycles already deposit from 423 K in rev-vdW-DF2 (solid RhO2), 448 K in r²SCAN+rVV10 (solid Rh2O3), 448 K in optB88-vdW (solid RhO2) and 398 K in RPBE (solid C), and only the favouring of that solid keeps this from counting. How much of it would form wasn't calculated. At 300 °C rev-vdW-DF2 favours solid C after RhCp(CO)2, by 1.30 eV an atom; and RhO2 after O2, by 0.44 eV an atom. The model keeps such atoms on top, for another dose to remove, so a real film may be less pure, or that solid. In the model all sites are alike, and each fragment and top has the best place that was found, so on this face every site can act as the step's edge, and the terraces have no paths of their own. As the precursor lands, a ligand already lets go of much of its hold on the metal, so its binding includes that, and its first barriers aren't those of the whole molecule. Whether a search finds such a form is partly chance, and can make similar precursors' binding differ by over 2 eV. The precursor's carbon has no sink in the model's main runs, so any that stays shuts the face, and limits the growth by assumption. A lack of deposition by the precursor alone, or a window's upper end, is therefore no sign that it's stable. In the other limit, if its carbon can also become graphite with no barrier, which may be too easy, the precursor alone first goes on depositing at 350 °C in rev-vdW-DF2. Only bare C atoms and chains become graphite, so any other fragments can jam the face, and delay that by over 100 K. RhO2 leaves as fast as its vapour pressure in the model allows at 350 to 425 °C in RPBE. That rate is an upper bound, and the pressure can be several powers of ten off, so any etching, onset or end of growth there is unsure. In rev-vdW-DF2 at 50 to 75 and 325 to 650 °C the cycles leave over 1.5 units of adsorbed oxide on each nm². It's crowded by its footprint, a rough rule on which the growth can depend strongly. Near or below the simulated amounts of O*, DFT's layers rebuild the face or react, so their saturation is unsure, and a real face may go on reacting.", "rev-vdW-DF2": 473.0, "r²SCAN+rVV10": 473.0, "optB88-vdW": 473.0, "RPBE": 473.0}], "agreement": {"margin": 25.0, "all methods but RPBE": {"on_each_member's_sign": {"agree": 3, "disagree": 0}, "on_each_pair's_order": {"agree": 0, "disagree": 1, "too_close_to_tell": 2}}, "all methods": {"on_each_member's_sign": {"agree": 3, "disagree": 0}, "on_each_pair's_order": {"agree": 0, "disagree": 1, "too_close_to_tell": 2}}, "r²SCAN+rVV10 against rev-vdW-DF2": {"on_each_member's_sign": {"agree": 3, "disagree": 0}, "on_each_pair's_order": {"agree": 0, "disagree": 0, "too_close_to_tell": 3}, "mean_difference": 25.0, "mean_absolute_difference_as_percent_of_the_mean_size": 5.6, "mean_absolute_difference_in_changes_between_members_as_percent_of_their_mean_size": 150.0}, "optB88-vdW against rev-vdW-DF2": {"on_each_member's_sign": {"agree": 3, "disagree": 0}, "on_each_pair's_order": {"agree": 1, "disagree": 0, "too_close_to_tell": 2}, "mean_difference": -8.33, "mean_absolute_difference_as_percent_of_the_mean_size": 1.9, "mean_absolute_difference_in_changes_between_members_as_percent_of_their_mean_size": 50.0}, "RPBE against rev-vdW-DF2": {"on_each_member's_sign": {"agree": 3, "disagree": 0}, "on_each_pair's_order": {"agree": 0, "disagree": 0, "too_close_to_tell": 3}, "mean_difference": 25.0, "mean_absolute_difference_as_percent_of_the_mean_size": 5.6, "mean_absolute_difference_in_changes_between_members_as_percent_of_their_mean_size": 150.0}}}, {"quantity": "the lowest temperature at which one dose of the precursor by itself leaves a C atom a nm² in broken ligands, in K", "methods_and_checks": ["Our own mean-field simulations of thermal ALD on one face of the film, every 25 °C from 50 to 650 °C, with rate constants from plane-wave DFT: rev-vdW-DF2's structures and vibrations, and each functional's single points. Doses are 10 Pa of the precursor for 2 s and 100 Pa of each co-reactant for 10 s. optB88-vdW is close kin to rev-vdW-DF2, and RPBE has no dispersion, which can give a molecule a false barrier to landing. The model has only the film's own surface and buries free carbon only where a quantity says so, so it can miss the decomposition that ends a real window. It assumes that by-products never return, so that an uphill cycle can run, that a dose of Si or B limits itself, and that just one layer of a compound film can react in a cycle, and mixes freely. It also assumes that H and a co-reactant's own species don't crowd the precursor's, though in DFT's layers they do. Many windows rest on that, so a note gives rev-vdW-DF2's value with shared crowding where it differs. Each cycle has its own list of steps, whose choice can change a carbon-bearing precursor's growth hundreds of times, and decide whether there is any. A full layer can jam, since a step's products need their whole size in it, which can give a false lack of growth. Growth can be very sensitive to those sizes: making one residue 7% smaller cut one cycle's a hundredfold, and giving fragments that differ only in H their own sizes, in place of one, moved some onsets by over 200 K, in several functionals alike. Growth counts as the film's where it's near its composition, the precursor doesn't go on depositing with its residues, and no one foreign solid stays favoured, with over one atom a nm² of its foreign elements on the face, through all the doses (in unlimited growth, the precursor's) of the last cycle, or of most of the last ones where they swing. One usually is after some dose, so a real film may be impure. Growth doesn't count as self-limited where a longer dose of the precursor, or of a co-reactant with Al or Zn, was found to raise the deposit steeply, to several layers. All four functionals put every checked deposition from a halide, a carbonyl or RuO4 too far uphill, by about half of its enthalpy's mean size, so a lack of growth, or etching, may be false even where they agree. This model missed our pass mark against published processes (70% of each outcome right, and temperatures within 50 K, better than guessing their median and 75% in order). So did an earlier version, whose cases guided its changes. It ran at its own doses, on flat faces, and is fitted to no case, but wasn't built blind to any. Growth counted, self-limited or not, at any temperature that the paper tried, unless one foreign solid stayed favoured. The figures are rev-vdW-DF2's. Its new cases are too few for a pass. Of 6 processes that grew the metal, it grew it in 3, but all of those are just old cases with one more dose. In 6 that grew an oxide or a nitride, it grew no metal, but nothing else either. For 7 precursors, its temperatures of decomposition were a mean 219 K from the published ones (42% of the absolute temperature; +162 K with its sign), or 120 K (23%; +40 K) if their carbon can become graphite, against 85 K for guessing their median. Many of the published ones are only upper bounds, and one is disputed. On the old cases, which are no test of the changes, it grew the metal in 19 of the 24 that did (RPBE in 4, and rev-vdW-DF2 in 2 if every adsorbate crowds every other), and wrongly in 3 of the 11 that didn't. It was off by 78 K (16%; +58 K) in 18 lowest reported temperatures of growth, against 47 K for guessing, and by 267 K (50%; +255 K) in 8 of decomposition, or 126 K (24%; +37 K) with graphite, against 86 K. Temperatures outside 50 to 650 °C count as those ends, and without graphite 9 of the 15 precursors didn't decompose below 650 °C. Most of the processes that grew the metal burn the ligands of Ru, Rh or Ir, and none confirms the model's growth from a chloride, or of a silicide or an aluminide. The model also missed our pass mark on published processes for Co, Cu, Ni, Pt, W and four nitrides, with no silicide or aluminide among them. They were listed beforehand, but the model was then changed after runs on closely related cycles, and a few weren't calculated. In rev-vdW-DF2 it grew the metal in 13 of 15 that did (7 if every adsorbate crowds every other, and 4 in RPBE), though two of those were only a Cu precursor's own decomposition. The count stayed at 13 until more of nitrogen's steps were added, which made it 14, but that came after these results had been seen, so the gain is no test. It grew the metal in just 2 of 12 more that had been set aside as poorer tests. It grew a conducting nitride in 2 of 10 that did, and only from 450 °C. Of 28 that gave an oxide, another nitride or nothing, it wrongly grew the conductor in 11 (4 with that crowding), and nothing in 14. With O₂ or O₃ as the only co-reactant, all 12 processes of Co, Cu, Ni and W really gave oxides, but it gave the metal in 7. It was off by a mean 122 K (23% of the absolute temperature; +89 K with its sign) in 11 lowest reported temperatures of growth, most of all on the nitrides, against 79 K for guessing their median. In 11 temperatures of decomposition, many only bounds and none on Cu or Ni, it was off by 264 K (51%; +264 K), or 135 K (26%; +84 K) with graphite, against 66 K. Those figures count as 650 °C the 2 that didn't grow below that, and the 7 that didn't decompose (1 with graphite)."], "members": [{"member": "Rh(100)", "note": "Perhaps lower in rev-vdW-DF2 and RPBE. As the precursor lands, a ligand already lets go of much of its hold on the metal, so its binding includes that, and its first barriers aren't those of the whole molecule. Whether a search finds such a form is partly chance, and can make similar precursors' binding differ by over 2 eV. The precursor's carbon has no sink in the model's main runs, so any that stays shuts the face, and limits the growth by assumption. A lack of deposition by the precursor alone, or a window's upper end, is therefore no sign that it's stable. In the other limit, if its carbon can also become graphite with no barrier, which may be too easy, the precursor alone first goes on depositing at 250 °C in rev-vdW-DF2. Only bare C atoms and chains become graphite, so any other fragments can jam the face, and delay that by over 100 K. Near or below the simulated amounts of O*, DFT's layers rebuild the face or react, so their saturation is unsure, and a real face may go on reacting.", "rev-vdW-DF2": 323.0, "r²SCAN+rVV10": 348.0, "optB88-vdW": 348.0, "RPBE": 323.0}, {"member": "Rh(111)", "note": "With shared crowding, 373 K. The precursor's carbon has no sink in the model's main runs, so any that stays shuts the face, and limits the growth by assumption. A lack of deposition by the precursor alone, or a window's upper end, is therefore no sign that it's stable. In the other limit, if its carbon can also become graphite with no barrier, which may be too easy, the precursor alone first goes on depositing at 400 °C in rev-vdW-DF2. Only bare C atoms and chains become graphite, so any other fragments can jam the face, and delay that by over 100 K.", "rev-vdW-DF2": 348.0, "r²SCAN+rVV10": 348.0, "optB88-vdW": 373.0, "RPBE": 373.0}, {"member": "Rh(211)", "note": "Perhaps lower in rev-vdW-DF2, r²SCAN+rVV10 and optB88-vdW. In the model all sites are alike, and each fragment and top has the best place that was found, so on this face every site can act as the step's edge, and the terraces have no paths of their own. As the precursor lands, a ligand already lets go of much of its hold on the metal, so its binding includes that, and its first barriers aren't those of the whole molecule. Whether a search finds such a form is partly chance, and can make similar precursors' binding differ by over 2 eV. The precursor's carbon has no sink in the model's main runs, so any that stays shuts the face, and limits the growth by assumption. A lack of deposition by the precursor alone, or a window's upper end, is therefore no sign that it's stable. In the other limit, if its carbon can also become graphite with no barrier, which may be too easy, the precursor alone first goes on depositing at 350 °C in rev-vdW-DF2. Only bare C atoms and chains become graphite, so any other fragments can jam the face, and delay that by over 100 K. Near or below the simulated amounts of O*, DFT's layers rebuild the face or react, so their saturation is unsure, and a real face may go on reacting.", "rev-vdW-DF2": 323.0, "r²SCAN+rVV10": 323.0, "optB88-vdW": 323.0, "RPBE": 373.0}], "agreement": {"margin": 25.0, "all methods but RPBE": {"on_each_member's_sign": {"agree": 3, "disagree": 0}, "on_each_pair's_order": {"agree": 0, "disagree": 0, "too_close_to_tell": 3}}, "all methods": {"on_each_member's_sign": {"agree": 3, "disagree": 0}, "on_each_pair's_order": {"agree": 0, "disagree": 0, "too_close_to_tell": 3}}, "r²SCAN+rVV10 against rev-vdW-DF2": {"on_each_member's_sign": {"agree": 3, "disagree": 0}, "on_each_pair's_order": {"agree": 0, "disagree": 0, "too_close_to_tell": 3}, "mean_difference": 8.33, "mean_absolute_difference_as_percent_of_the_mean_size": 2.5, "mean_absolute_difference_in_changes_between_members_as_percent_of_their_mean_size": null}, "optB88-vdW against rev-vdW-DF2": {"on_each_member's_sign": {"agree": 3, "disagree": 0}, "on_each_pair's_order": {"agree": 0, "disagree": 0, "too_close_to_tell": 3}, "mean_difference": 16.7, "mean_absolute_difference_as_percent_of_the_mean_size": 5.0, "mean_absolute_difference_in_changes_between_members_as_percent_of_their_mean_size": null}, "RPBE against rev-vdW-DF2": {"on_each_member's_sign": {"agree": 3, "disagree": 0}, "on_each_pair's_order": {"agree": 0, "disagree": 0, "too_close_to_tell": 3}, "mean_difference": 25.0, "mean_absolute_difference_as_percent_of_the_mean_size": 7.5, "mean_absolute_difference_in_changes_between_members_as_percent_of_their_mean_size": null}}}, {"quantity": "the lowest temperature at which the precursor by itself goes on depositing if its carbon can also become graphite with no barrier, in K", "methods_and_checks": ["Our own mean-field simulations of thermal ALD on one face of the film, every 25 °C from 50 to 650 °C, with rate constants from plane-wave DFT: rev-vdW-DF2's structures and vibrations, and each functional's single points. Doses are 10 Pa of the precursor for 2 s and 100 Pa of each co-reactant for 10 s. optB88-vdW is close kin to rev-vdW-DF2, and RPBE has no dispersion, which can give a molecule a false barrier to landing. The model has only the film's own surface and buries free carbon only where a quantity says so, so it can miss the decomposition that ends a real window. It assumes that by-products never return, so that an uphill cycle can run, that a dose of Si or B limits itself, and that just one layer of a compound film can react in a cycle, and mixes freely. It also assumes that H and a co-reactant's own species don't crowd the precursor's, though in DFT's layers they do. Many windows rest on that, so a note gives rev-vdW-DF2's value with shared crowding where it differs. Each cycle has its own list of steps, whose choice can change a carbon-bearing precursor's growth hundreds of times, and decide whether there is any. A full layer can jam, since a step's products need their whole size in it, which can give a false lack of growth. Growth can be very sensitive to those sizes: making one residue 7% smaller cut one cycle's a hundredfold, and giving fragments that differ only in H their own sizes, in place of one, moved some onsets by over 200 K, in several functionals alike. Growth counts as the film's where it's near its composition, the precursor doesn't go on depositing with its residues, and no one foreign solid stays favoured, with over one atom a nm² of its foreign elements on the face, through all the doses (in unlimited growth, the precursor's) of the last cycle, or of most of the last ones where they swing. One usually is after some dose, so a real film may be impure. Growth doesn't count as self-limited where a longer dose of the precursor, or of a co-reactant with Al or Zn, was found to raise the deposit steeply, to several layers. All four functionals put every checked deposition from a halide, a carbonyl or RuO4 too far uphill, by about half of its enthalpy's mean size, so a lack of growth, or etching, may be false even where they agree. This model missed our pass mark against published processes (70% of each outcome right, and temperatures within 50 K, better than guessing their median and 75% in order). So did an earlier version, whose cases guided its changes. It ran at its own doses, on flat faces, and is fitted to no case, but wasn't built blind to any. Growth counted, self-limited or not, at any temperature that the paper tried, unless one foreign solid stayed favoured. The figures are rev-vdW-DF2's. Its new cases are too few for a pass. Of 6 processes that grew the metal, it grew it in 3, but all of those are just old cases with one more dose. In 6 that grew an oxide or a nitride, it grew no metal, but nothing else either. For 7 precursors, its temperatures of decomposition were a mean 219 K from the published ones (42% of the absolute temperature; +162 K with its sign), or 120 K (23%; +40 K) if their carbon can become graphite, against 85 K for guessing their median. Many of the published ones are only upper bounds, and one is disputed. On the old cases, which are no test of the changes, it grew the metal in 19 of the 24 that did (RPBE in 4, and rev-vdW-DF2 in 2 if every adsorbate crowds every other), and wrongly in 3 of the 11 that didn't. It was off by 78 K (16%; +58 K) in 18 lowest reported temperatures of growth, against 47 K for guessing, and by 267 K (50%; +255 K) in 8 of decomposition, or 126 K (24%; +37 K) with graphite, against 86 K. Temperatures outside 50 to 650 °C count as those ends, and without graphite 9 of the 15 precursors didn't decompose below 650 °C. Most of the processes that grew the metal burn the ligands of Ru, Rh or Ir, and none confirms the model's growth from a chloride, or of a silicide or an aluminide. The model also missed our pass mark on published processes for Co, Cu, Ni, Pt, W and four nitrides, with no silicide or aluminide among them. They were listed beforehand, but the model was then changed after runs on closely related cycles, and a few weren't calculated. In rev-vdW-DF2 it grew the metal in 13 of 15 that did (7 if every adsorbate crowds every other, and 4 in RPBE), though two of those were only a Cu precursor's own decomposition. The count stayed at 13 until more of nitrogen's steps were added, which made it 14, but that came after these results had been seen, so the gain is no test. It grew the metal in just 2 of 12 more that had been set aside as poorer tests. It grew a conducting nitride in 2 of 10 that did, and only from 450 °C. Of 28 that gave an oxide, another nitride or nothing, it wrongly grew the conductor in 11 (4 with that crowding), and nothing in 14. With O₂ or O₃ as the only co-reactant, all 12 processes of Co, Cu, Ni and W really gave oxides, but it gave the metal in 7. It was off by a mean 122 K (23% of the absolute temperature; +89 K with its sign) in 11 lowest reported temperatures of growth, most of all on the nitrides, against 79 K for guessing their median. In 11 temperatures of decomposition, many only bounds and none on Cu or Ni, it was off by 264 K (51%; +264 K), or 135 K (26%; +84 K) with graphite, against 66 K. Those figures count as 650 °C the 2 that didn't grow below that, and the 7 that didn't decompose (1 with graphite)."], "members": [{"member": "Rh(100)", "note": "As the precursor lands, a ligand already lets go of much of its hold on the metal, so its binding includes that, and its first barriers aren't those of the whole molecule. Whether a search finds such a form is partly chance, and can make similar precursors' binding differ by over 2 eV. The precursor's carbon has no sink in the model's main runs, so any that stays shuts the face, and limits the growth by assumption. A lack of deposition by the precursor alone, or a window's upper end, is therefore no sign that it's stable. In the other limit, if its carbon can also become graphite with no barrier, which may be too easy, the precursor alone first goes on depositing at 250 °C in rev-vdW-DF2. Only bare C atoms and chains become graphite, so any other fragments can jam the face, and delay that by over 100 K. Near or below the simulated amounts of O*, DFT's layers rebuild the face or react, so their saturation is unsure, and a real face may go on reacting.", "rev-vdW-DF2": 523.0, "r²SCAN+rVV10": 548.0, "optB88-vdW": 498.0, "RPBE": 498.0}, {"member": "Rh(111)", "note": "The precursor's carbon has no sink in the model's main runs, so any that stays shuts the face, and limits the growth by assumption. A lack of deposition by the precursor alone, or a window's upper end, is therefore no sign that it's stable. In the other limit, if its carbon can also become graphite with no barrier, which may be too easy, the precursor alone first goes on depositing at 400 °C in rev-vdW-DF2. Only bare C atoms and chains become graphite, so any other fragments can jam the face, and delay that by over 100 K.", "rev-vdW-DF2": 673.0, "r²SCAN+rVV10": 673.0, "optB88-vdW": 673.0, "RPBE": 598.0}, {"member": "Rh(211)", "note": "With shared crowding, 498 K. In the model all sites are alike, and each fragment and top has the best place that was found, so on this face every site can act as the step's edge, and the terraces have no paths of their own. As the precursor lands, a ligand already lets go of much of its hold on the metal, so its binding includes that, and its first barriers aren't those of the whole molecule. Whether a search finds such a form is partly chance, and can make similar precursors' binding differ by over 2 eV. The precursor's carbon has no sink in the model's main runs, so any that stays shuts the face, and limits the growth by assumption. A lack of deposition by the precursor alone, or a window's upper end, is therefore no sign that it's stable. In the other limit, if its carbon can also become graphite with no barrier, which may be too easy, the precursor alone first goes on depositing at 350 °C in rev-vdW-DF2. Only bare C atoms and chains become graphite, so any other fragments can jam the face, and delay that by over 100 K. Near or below the simulated amounts of O*, DFT's layers rebuild the face or react, so their saturation is unsure, and a real face may go on reacting.", "rev-vdW-DF2": 623.0, "r²SCAN+rVV10": 673.0, "optB88-vdW": 623.0, "RPBE": 573.0}], "agreement": {"margin": 25.0, "all methods but RPBE": {"on_each_member's_sign": {"agree": 3, "disagree": 0}, "on_each_pair's_order": {"agree": 2, "disagree": 0, "too_close_to_tell": 1}}, "all methods": {"on_each_member's_sign": {"agree": 3, "disagree": 0}, "on_each_pair's_order": {"agree": 2, "disagree": 0, "too_close_to_tell": 1}}, "r²SCAN+rVV10 against rev-vdW-DF2": {"on_each_member's_sign": {"agree": 3, "disagree": 0}, "on_each_pair's_order": {"agree": 2, "disagree": 0, "too_close_to_tell": 1}, "mean_difference": 25.0, "mean_absolute_difference_as_percent_of_the_mean_size": 4.1, "mean_absolute_difference_in_changes_between_members_as_percent_of_their_mean_size": 33.3}, "optB88-vdW against rev-vdW-DF2": {"on_each_member's_sign": {"agree": 3, "disagree": 0}, "on_each_pair's_order": {"agree": 3, "disagree": 0}, "mean_difference": -8.33, "mean_absolute_difference_as_percent_of_the_mean_size": 1.4, "mean_absolute_difference_in_changes_between_members_as_percent_of_their_mean_size": 16.7}, "RPBE against rev-vdW-DF2": {"on_each_member's_sign": {"agree": 3, "disagree": 0}, "on_each_pair's_order": {"agree": 2, "disagree": 0, "too_close_to_tell": 1}, "mean_difference": -50.0, "mean_absolute_difference_as_percent_of_the_mean_size": 8.2, "mean_absolute_difference_in_changes_between_members_as_percent_of_their_mean_size": 33.3}}}, {"quantity": "the width of the film's window of self-limited growth up to 400 °C, in K (25 for each temperature in it)", "methods_and_checks": ["Our own mean-field simulations of thermal ALD on one face of the film, every 25 °C from 50 to 650 °C, with rate constants from plane-wave DFT: rev-vdW-DF2's structures and vibrations, and each functional's single points. Doses are 10 Pa of the precursor for 2 s and 100 Pa of each co-reactant for 10 s. optB88-vdW is close kin to rev-vdW-DF2, and RPBE has no dispersion, which can give a molecule a false barrier to landing. The model has only the film's own surface and buries free carbon only where a quantity says so, so it can miss the decomposition that ends a real window. It assumes that by-products never return, so that an uphill cycle can run, that a dose of Si or B limits itself, and that just one layer of a compound film can react in a cycle, and mixes freely. It also assumes that H and a co-reactant's own species don't crowd the precursor's, though in DFT's layers they do. Many windows rest on that, so a note gives rev-vdW-DF2's value with shared crowding where it differs. Each cycle has its own list of steps, whose choice can change a carbon-bearing precursor's growth hundreds of times, and decide whether there is any. A full layer can jam, since a step's products need their whole size in it, which can give a false lack of growth. Growth can be very sensitive to those sizes: making one residue 7% smaller cut one cycle's a hundredfold, and giving fragments that differ only in H their own sizes, in place of one, moved some onsets by over 200 K, in several functionals alike. Growth counts as the film's where it's near its composition, the precursor doesn't go on depositing with its residues, and no one foreign solid stays favoured, with over one atom a nm² of its foreign elements on the face, through all the doses (in unlimited growth, the precursor's) of the last cycle, or of most of the last ones where they swing. One usually is after some dose, so a real film may be impure. Growth doesn't count as self-limited where a longer dose of the precursor, or of a co-reactant with Al or Zn, was found to raise the deposit steeply, to several layers. All four functionals put every checked deposition from a halide, a carbonyl or RuO4 too far uphill, by about half of its enthalpy's mean size, so a lack of growth, or etching, may be false even where they agree. This model missed our pass mark against published processes (70% of each outcome right, and temperatures within 50 K, better than guessing their median and 75% in order). So did an earlier version, whose cases guided its changes. It ran at its own doses, on flat faces, and is fitted to no case, but wasn't built blind to any. Growth counted, self-limited or not, at any temperature that the paper tried, unless one foreign solid stayed favoured. The figures are rev-vdW-DF2's. Its new cases are too few for a pass. Of 6 processes that grew the metal, it grew it in 3, but all of those are just old cases with one more dose. In 6 that grew an oxide or a nitride, it grew no metal, but nothing else either. For 7 precursors, its temperatures of decomposition were a mean 219 K from the published ones (42% of the absolute temperature; +162 K with its sign), or 120 K (23%; +40 K) if their carbon can become graphite, against 85 K for guessing their median. Many of the published ones are only upper bounds, and one is disputed. On the old cases, which are no test of the changes, it grew the metal in 19 of the 24 that did (RPBE in 4, and rev-vdW-DF2 in 2 if every adsorbate crowds every other), and wrongly in 3 of the 11 that didn't. It was off by 78 K (16%; +58 K) in 18 lowest reported temperatures of growth, against 47 K for guessing, and by 267 K (50%; +255 K) in 8 of decomposition, or 126 K (24%; +37 K) with graphite, against 86 K. Temperatures outside 50 to 650 °C count as those ends, and without graphite 9 of the 15 precursors didn't decompose below 650 °C. Most of the processes that grew the metal burn the ligands of Ru, Rh or Ir, and none confirms the model's growth from a chloride, or of a silicide or an aluminide. The model also missed our pass mark on published processes for Co, Cu, Ni, Pt, W and four nitrides, with no silicide or aluminide among them. They were listed beforehand, but the model was then changed after runs on closely related cycles, and a few weren't calculated. In rev-vdW-DF2 it grew the metal in 13 of 15 that did (7 if every adsorbate crowds every other, and 4 in RPBE), though two of those were only a Cu precursor's own decomposition. The count stayed at 13 until more of nitrogen's steps were added, which made it 14, but that came after these results had been seen, so the gain is no test. It grew the metal in just 2 of 12 more that had been set aside as poorer tests. It grew a conducting nitride in 2 of 10 that did, and only from 450 °C. Of 28 that gave an oxide, another nitride or nothing, it wrongly grew the conductor in 11 (4 with that crowding), and nothing in 14. With O₂ or O₃ as the only co-reactant, all 12 processes of Co, Cu, Ni and W really gave oxides, but it gave the metal in 7. It was off by a mean 122 K (23% of the absolute temperature; +89 K with its sign) in 11 lowest reported temperatures of growth, most of all on the nitrides, against 79 K for guessing their median. In 11 temperatures of decomposition, many only bounds and none on Cu or Ni, it was off by 264 K (51%; +264 K), or 135 K (26%; +84 K) with graphite, against 66 K. Those figures count as 650 °C the 2 that didn't grow below that, and the 7 that didn't decompose (1 with graphite)."], "members": [{"member": "Rh(100)", "note": "With shared crowding, 75 K. The precursor's own deposition leaves 75 K of rev-vdW-DF2's window if its carbon can also become graphite with no barrier. At 300 °C rev-vdW-DF2 favours solid C after RhCp(CO)2, by 0.84 eV an atom; and RhO2 after O2, by 0.44 eV an atom. The model keeps such atoms on top, for another dose to remove, so a real film may be less pure, or that solid. As the precursor lands, a ligand already lets go of much of its hold on the metal, so its binding includes that, and its first barriers aren't those of the whole molecule. Whether a search finds such a form is partly chance, and can make similar precursors' binding differ by over 2 eV. The precursor's carbon has no sink in the model's main runs, so any that stays shuts the face, and limits the growth by assumption. A lack of deposition by the precursor alone, or a window's upper end, is therefore no sign that it's stable. In the other limit, if its carbon can also become graphite with no barrier, which may be too easy, the precursor alone first goes on depositing at 250 °C in rev-vdW-DF2. Only bare C atoms and chains become graphite, so any other fragments can jam the face, and delay that by over 100 K. RhO2 leaves as fast as its vapour pressure in the model allows at 350 to 425 °C in RPBE. That rate is an upper bound, and the pressure can be several powers of ten off, so any etching, onset or end of growth there is unsure. At 150 °C in r²SCAN+rVV10 the cycles don't settle, but swing, and their mean is given. Such swings need the model's uniform layer, and may not be real. Near or below the simulated amounts of O*, DFT's layers rebuild the face or react, so their saturation is unsure, and a real face may go on reacting.", "rev-vdW-DF2": 250.0, "r²SCAN+rVV10": 250.0, "optB88-vdW": 250.0, "RPBE": 225.0}, {"member": "Rh(111)", "note": "With shared crowding, 25 K. At 275 °C rev-vdW-DF2 favours solid C after RhCp(CO)2, by 0.89 eV an atom; and RhO2 after O2, by 0.39 eV an atom. The model keeps such atoms on top, for another dose to remove, so a real film may be less pure, or that solid. The precursor's carbon has no sink in the model's main runs, so any that stays shuts the face, and limits the growth by assumption. A lack of deposition by the precursor alone, or a window's upper end, is therefore no sign that it's stable. In the other limit, if its carbon can also become graphite with no barrier, which may be too easy, the precursor alone first goes on depositing at 400 °C in rev-vdW-DF2. Only bare C atoms and chains become graphite, so any other fragments can jam the face, and delay that by over 100 K. RhO2 leaves as fast as its vapour pressure in the model allows at 350 to 400 °C in RPBE. That rate is an upper bound, and the pressure can be several powers of ten off, so any etching, onset or end of growth there is unsure.", "rev-vdW-DF2": 275.0, "r²SCAN+rVV10": 200.0, "optB88-vdW": 300.0, "RPBE": 200.0}, {"member": "Rh(211)", "note": "With shared crowding, 75 K. The precursor's own deposition leaves 150 K of rev-vdW-DF2's window if its carbon can also become graphite with no barrier. At 300 °C rev-vdW-DF2 favours solid C after RhCp(CO)2, by 1.30 eV an atom; and RhO2 after O2, by 0.44 eV an atom. The model keeps such atoms on top, for another dose to remove, so a real film may be less pure, or that solid. In the model all sites are alike, and each fragment and top has the best place that was found, so on this face every site can act as the step's edge, and the terraces have no paths of their own. As the precursor lands, a ligand already lets go of much of its hold on the metal, so its binding includes that, and its first barriers aren't those of the whole molecule. Whether a search finds such a form is partly chance, and can make similar precursors' binding differ by over 2 eV. The precursor's carbon has no sink in the model's main runs, so any that stays shuts the face, and limits the growth by assumption. A lack of deposition by the precursor alone, or a window's upper end, is therefore no sign that it's stable. In the other limit, if its carbon can also become graphite with no barrier, which may be too easy, the precursor alone first goes on depositing at 350 °C in rev-vdW-DF2. Only bare C atoms and chains become graphite, so any other fragments can jam the face, and delay that by over 100 K. RhO2 leaves as fast as its vapour pressure in the model allows at 350 to 425 °C in RPBE. That rate is an upper bound, and the pressure can be several powers of ten off, so any etching, onset or end of growth there is unsure. In rev-vdW-DF2 at 50 to 75 and 325 to 650 °C the cycles leave over 1.5 units of adsorbed oxide on each nm². It's crowded by its footprint, a rough rule on which the growth can depend strongly. Near or below the simulated amounts of O*, DFT's layers rebuild the face or react, so their saturation is unsure, and a real face may go on reacting.", "rev-vdW-DF2": 225.0, "r²SCAN+rVV10": 225.0, "optB88-vdW": 225.0, "RPBE": 225.0}], "agreement": {"margin": 25.0, "all methods but RPBE": {"on_each_member's_sign": {"agree": 3, "disagree": 0}, "on_each_pair's_order": {"agree": 0, "disagree": 1, "too_close_to_tell": 2}}, "all methods": {"on_each_member's_sign": {"agree": 3, "disagree": 0}, "on_each_pair's_order": {"agree": 0, "disagree": 1, "too_close_to_tell": 2}}, "r²SCAN+rVV10 against rev-vdW-DF2": {"on_each_member's_sign": {"agree": 3, "disagree": 0}, "on_each_pair's_order": {"agree": 0, "disagree": 0, "too_close_to_tell": 3}, "mean_difference": -25.0, "mean_absolute_difference_as_percent_of_the_mean_size": 10.0, "mean_absolute_difference_in_changes_between_members_as_percent_of_their_mean_size": 150.0}, "optB88-vdW against rev-vdW-DF2": {"on_each_member's_sign": {"agree": 3, "disagree": 0}, "on_each_pair's_order": {"agree": 1, "disagree": 0, "too_close_to_tell": 2}, "mean_difference": 8.33, "mean_absolute_difference_as_percent_of_the_mean_size": 3.3, "mean_absolute_difference_in_changes_between_members_as_percent_of_their_mean_size": 50.0}, "RPBE against rev-vdW-DF2": {"on_each_member's_sign": {"agree": 3, "disagree": 0}, "on_each_pair's_order": {"agree": 0, "disagree": 0, "too_close_to_tell": 3}, "mean_difference": -33.3, "mean_absolute_difference_as_percent_of_the_mean_size": 13.3, "mean_absolute_difference_in_changes_between_members_as_percent_of_their_mean_size": 150.0}}}]}